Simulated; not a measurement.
{"series": "The ideal strength of zinc-blende crystals in tension along [2 1 1]", "what_changes": "the crystal", "about": "These values are gathered from the members' own records, and the series may have further members that aren't given here. A pair of members is compared in the methods that have both. The methods disagree on it if two put it in opposite orders, each by more than any stated margin, and it's otherwise too close to tell if one is within that margin. Signs are counted likewise. A percentage is null where the mean size is within the margin. Agreement between methods doesn't show that they're right.", "quantities": [{"quantity": "the peak stress, in GPa", "methods_and_checks": ["The ideal strength is the first peak of the true stress against the engineering strain, along a path that keeps the cell's periodicity and the symmetry that the load leaves. It is an upper bound for a crystal with no defects, and real ones usually fail far below it. Each functional followed its own path in VASP 6.6.1 (a patched build), but any value of HSE06's is an estimate from a single point. On the cases calculated so far, the main method missed its check against published measurements, most of them taken from abstracts or at second hand: the limit in tension should be at least the strength of the best whiskers, nanowires and sheets, and was 2.4 times that at the median of 31 axes. But it was over 10% below in 5, mostly fcc metals along [1 1 0], whose measurements are themselves doubtful. Over all, the order was right in 84% of the pairs whose measurements differ by over 30%."], "members": [{"member": "zinc-blende BAs", "r2SCAN": 29.8, "PBEsol": 30.7, "RPBE": 26.1, "HSE06": 32.6}, {"member": "zinc-blende AlAs", "r2SCAN": 15.7, "PBEsol": 14.9, "RPBE": 12.7, "HSE06": 15.7}, {"member": "zinc-blende SiC", "r2SCAN": 50.9, "PBEsol": 50.7, "RPBE": 45.8, "HSE06": 53.9}, {"member": "zinc-blende GaAs", "note": "HSE06's estimate is rough, since on its coarser k-mesh the same estimate of r²SCAN's own stress is 6% off.", "r2SCAN": 13.4, "PBEsol": 13.0, "RPBE": 9.91, "HSE06": 13.9}, {"member": "zinc-blende GaSb", "r2SCAN": 9.99, "PBEsol": 9.57, "RPBE": 7.33, "HSE06": 10.2}, {"member": "zinc-blende CdTe", "r2SCAN": 6.33, "PBEsol": 6.72, "RPBE": 4.21, "HSE06": 6.17}, {"member": "zinc-blende InP", "r2SCAN": 12.7, "PBEsol": 12.5, "RPBE": 9.59, "HSE06": 13.0}, {"member": "zinc-blende InAs", "r2SCAN": 10.5, "PBEsol": 10.2, "RPBE": 7.55, "HSE06": 10.7}], "agreement": {"margin": 0.2, "all methods": {"on_each_member's_sign": {"agree": 8, "disagree": 0}, "on_each_pair's_order": {"agree": 28, "disagree": 0}}, "PBEsol against r2SCAN": {"on_each_member's_sign": {"agree": 8, "disagree": 0}, "on_each_pair's_order": {"agree": 28, "disagree": 0}, "mean_difference": -0.129, "mean_absolute_difference_as_percent_of_the_mean_size": 2.4, "mean_absolute_difference_in_changes_between_members_as_percent_of_their_mean_size": 3.9}, "RPBE against r2SCAN": {"on_each_member's_sign": {"agree": 8, "disagree": 0}, "on_each_pair's_order": {"agree": 28, "disagree": 0}, "mean_difference": -3.27, "mean_absolute_difference_as_percent_of_the_mean_size": 17.5, "mean_absolute_difference_in_changes_between_members_as_percent_of_their_mean_size": 6.5}, "HSE06 against r2SCAN": {"on_each_member's_sign": {"agree": 8, "disagree": 0}, "on_each_pair's_order": {"agree": 28, "disagree": 0}, "mean_difference": 0.856, "mean_absolute_difference_as_percent_of_the_mean_size": 4.8, "mean_absolute_difference_in_changes_between_members_as_percent_of_their_mean_size": 8.7}}}, {"quantity": "the strain at the peak, in per cent", "methods_and_checks": ["The ideal strength is the first peak of the true stress against the engineering strain, along a path that keeps the cell's periodicity and the symmetry that the load leaves. It is an upper bound for a crystal with no defects, and real ones usually fail far below it. Each functional followed its own path in VASP 6.6.1 (a patched build), but any value of HSE06's is an estimate from a single point. On the cases calculated so far, the main method missed its check against published measurements, most of them taken from abstracts or at second hand: the limit in tension should be at least the strength of the best whiskers, nanowires and sheets, and was 2.4 times that at the median of 31 axes. But it was over 10% below in 5, mostly fcc metals along [1 1 0], whose measurements are themselves doubtful. Over all, the order was right in 84% of the pairs whose measurements differ by over 30%."], "members": [{"member": "zinc-blende BAs", "r2SCAN": 16.2, "PBEsol": 17.5, "RPBE": 15.0}, {"member": "zinc-blende AlAs", "r2SCAN": 20.0, "PBEsol": 20.0, "RPBE": 18.8}, {"member": "zinc-blende SiC", "r2SCAN": 17.5, "PBEsol": 17.5, "RPBE": 16.6}, {"member": "zinc-blende GaAs", "note": "HSE06's estimate is rough, since on its coarser k-mesh the same estimate of r²SCAN's own stress is 6% off.", "r2SCAN": 17.5, "PBEsol": 18.8, "RPBE": 16.3}, {"member": "zinc-blende GaSb", "r2SCAN": 19.1, "PBEsol": 20.0, "RPBE": 17.5}, {"member": "zinc-blende CdTe", "r2SCAN": 19.0, "PBEsol": 20.0, "RPBE": 15.7}, {"member": "zinc-blende InP", "r2SCAN": 20.0, "PBEsol": 20.0, "RPBE": 17.5}, {"member": "zinc-blende InAs", "r2SCAN": 20.0, "PBEsol": 21.3, "RPBE": 17.5}], "agreement": {"margin": 2.0, "all methods": {"on_each_member's_sign": {"agree": 8, "disagree": 0}, "on_each_pair's_order": {"agree": 5, "disagree": 0, "too_close_to_tell": 23}}, "PBEsol against r2SCAN": {"on_each_member's_sign": {"agree": 8, "disagree": 0}, "on_each_pair's_order": {"agree": 9, "disagree": 0, "too_close_to_tell": 19}, "mean_difference": 0.725, "mean_absolute_difference_as_percent_of_the_mean_size": 3.9, "mean_absolute_difference_in_changes_between_members_as_percent_of_their_mean_size": null}, "RPBE against r2SCAN": {"on_each_member's_sign": {"agree": 8, "disagree": 0}, "on_each_pair's_order": {"agree": 6, "disagree": 0, "too_close_to_tell": 22}, "mean_difference": -1.8, "mean_absolute_difference_as_percent_of_the_mean_size": 9.6, "mean_absolute_difference_in_changes_between_members_as_percent_of_their_mean_size": null}}}]}